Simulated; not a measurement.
{"material": "F-43m InP(110) on R-3c TeO₃(11-20)", "family": "junctions of semiconductors and insulators", "design": {"substrate": "TeO3", "film": "InP", "fit": 1}, "method": "One abrupt interface between two stoichiometric slabs in vacuum, at 0 K, with the film strained to the substrate. Indices are on the axes of each space group's standard setting. Each crystal was relaxed beforehand in r²SCAN+rVV10 in VASP. The learned potential PET-MAD ranked its faces and endings, and with D3 chose the arrangement, and but for magnetic metals and some other magnets set the film's thinning and inner displacements and each slab's far face, which DFT holds as they are. r²SCAN+rVV10 in our DFT code (PAW, 480 eV, dipole correction) relaxed up to 6 Å on each side of the interface, and the same atoms of each slab alone, for up to three pairs of endings. The values are those of the pair with the highest work of separation less the cost of its two cuts, which is the potential's less what the bare slabs gain in DFT. Band edges are those of the unstrained bulk crystals in HSE06, plus any spin–orbit shift from r²SCAN in VASP, lined up by the atoms' potentials in each slab's middle, and followed to the interface along any field there.", "check_against_measurements": {"summary": "The valence offsets were compared with published measurements on 103 pairs, whatever face was measured, and the conduction offsets on 40, many of them derived from measured gaps. They were 0.91 and 0.93 eV off (root mean square). Half of the valence offsets were within 0.38 eV, but 19 missed by over 1 eV, and the worst by 3.9 eV. Sorted afterwards, those with a face that is said to be made neutral by a partly filled plane, or with a warning of a field, did no better than predicting no change, and those with a gap of over 6 eV were about 1.2 eV off. The work and the dipole are unchecked. About a fifth of the library was added after this comparison: most of its magnets, ordered alloys and semimetals, every crystal of over 24 atoms, and those with Pr, Nd or a noble gas.", "properties": {"valence offset": {"bar": "missed, with a mean error in a change of 0.92 eV, against a bar of 0.35 and 1.76 for predicting no change", "least_change_taken_as_resolved": "0.95 eV"}, "conduction offset": {"bar": "missed, with a mean error in a change of 0.70 eV, against a bar of 0.35 and 1.42 for predicting no change", "least_change_taken_as_resolved": "0.95 eV"}}}, "known_limit": "Our DFT code often warns that a k-mesh, which is shifted off Γ, lacks the crystal's symmetry. For 107 bulk crystals with that warning, the HSE06 gaps were within 0.1 eV of VASP's. Its effect on the slabs is untested.", "warnings": ["Nothing tests how far the two crystals would react in time, or whether this interface could be grown. Other faces, endings or oxygen contents can give very different values."], "caution": "Some of these results are doubtful; see the notes after them.", "substrate": {"formula": "TeO3", "space_group": "R-3c", "lattice_lengths_A": [4.883, 4.883, 13.041], "face": "(11-20)", "cells_in_the_ending": 1, "outer_planes_before_relaxing": "O, O₂ at 0.8 Å, Te₂ at 1.6 Å, O₃ at 2.4 Å (the cut goes through a plane of O₃, and leaves it partly filled, with O)", "on_the_relaxed_bare_face": "each element's outermost atom lies at a depth of 0.0 Å for O and 1.6 Å for Te", "hse06_gap_eV": 3.15, "r2scan_rvv10_gap_without_spin_orbit_coupling_eV": 2.13, "spin_orbit_coupling_included": true, "bare_ionisation_energy_eV": 10.07, "bare_electron_affinity_eV": 6.93}, "film": {"formula": "InP", "space_group": "F-43m", "lattice_lengths_A": [5.886, 5.886, 5.886], "face": "(110)", "cells_in_the_ending": 1, "outer_planes_before_relaxing": "InP, InP at 2.1 Å", "on_the_relaxed_bare_face": "each element's outermost atom lies at a depth of 0.0 Å for P and 0.7 Å for In", "note": "The lattice lengths are the unstrained crystal's, and the bare levels the strained film's.", "hse06_gap_eV": 1.38, "r2scan_rvv10_gap_without_spin_orbit_coupling_eV": 1.06, "spin_orbit_coupling_included": true, "bare_ionisation_energy_eV": 5.62, "bare_electron_affinity_eV": 4.24}, "fit": "3 cells of InP(110) on 2 of TeO₃(11-20), with [1-1-2] along [2-201], in 73.5 Å² and 194 atoms; the film is strained by +4.4% and −4.2% in the plane and −0.6% along its normal", "values": {"valence_offset_eV": 2.48, "conduction_offset_eV": 0.71, "work_of_separation_J_per_m2": 2.82, "shortest_distance_across_A": 1.56, "interface_dipole_eV": -1.98, "alignment": "staggered (type II), with the lower conduction edge in TeO₃ and the higher valence edge in InP"}, "standard_errors": {}, "definitions": {"valence_offset_eV": "The film's valence edge less the substrate's.", "conduction_offset_eV": "The film's conduction edge less the substrate's.", "work_of_separation_J_per_m2": "The energy to part the interface into two relaxed slabs, with the film still strained.", "shortest_distance_across_A": "The shortest distance between an atom of the substrate and one of the film.", "interface_dipole_eV": "How far joining raises the film's levels against the substrate's, from where a common vacuum level puts them."}, "search": ["the learned potential PET-MAD, with D3's dispersion, relaxed 30 placings of 2 pairs of endings, and has a work of separation of 2.90 J/m² for this one", "TeO₃ ends, before relaxing and in one cell of its face, in O, O₂ at 0.8 Å, Te₂ at 1.6 Å, O₃ at 2.4 Å (the cut goes through a plane of O₃, and leaves it partly filled, with O)", "InP ends, before relaxing and in one cell of its face, in InP, InP at 2.1 Å"], "other_endings": ["in the same DFT with TeO₃ ending in O₃, Te₂ at 0.9 Å, O₃ at 1.7 Å, O₃ at 2.5 Å, which ranks 0.71 J/m² behind: valence offset +3.09 eV, conduction offset +1.33 eV, dipole −2.63 eV and work of separation 2.23 J/m², with a bare ionisation energy of 11.34 eV for TeO₃ and P–O nearest across (its joined cell's furthest atom, of O, moved 1.90 Å; less sure, for a field in a slab, charge in r²SCAN's own bands, states deep in a bare slab's gap, a rearranged joined cell and the start of a reaction or of mixing)"], "bonding": "shortest distance across 1.56 Å (P–O, the film's atom first); contacts within 1.17 times their covalent radii and 0.7 Å of both atoms' shortest: P–O 4.1 per nm² at 1.56–1.57 Å, In–O 6.8 per nm² at 2.02–2.13 Å", "structure": {"cell_A": [[0.579, 7.096, 0.0], [-10.362, 0.0, 0.0], [0.0, 0.0, 56.0]], "symbols": "O O O Te Te O O O O O O Te Te O O O O O O Te Te O O O O O O Te Te O O O O O O Te Te O O O O O O Te Te O O O O O O Te Te O O O O O O Te Te O O O O O O Te Te O O O O O O Te Te O O O O O O Te Te O O O O O O Te Te O O O O O O Te Te O O O O O O Te Te O O O O O O Te Te O O O O O O Te Te O O O In P In P In P In P In P In P In P In P In P In P In P In P In P In P In P In P In P In P In P In P In P In P In P In P In P In P In P In P In P In P In P In P In P", "substrate_atoms": 128, "positions_from_the_learned_potential_A": [[-1.85, 4.42, 6.71], [-3.36, 4.47, 7.04], [-2.46, 1.9, 7.66], [-2.28, 3.61, 8.45], [-2.02, 7.06, 8.37], [-2.1, 5.3, 9.3], [-4.29, 0.45, 9.12], [-0.56, 3.08, 9.14], [-3.28, 2.97, 9.96], [-1.61, 0.55, 9.91], [-9.9, 5.32, 10.08], [-9.78, 7.09, 10.81], [-10.07, 3.55, 10.83], [0.13, 1.77, 11.52], [-1.36, 4.05, 11.67], [-2.95, 6.6, 11.67], [-0.38, 6.56, 12.39], [-3.94, 4.08, 12.41], [-2.45, 1.77, 12.56], [-2.3, 3.55, 13.29], [-2.59, 0.0, 13.29], [-2.16, 5.32, 13.97], [-4.21, 0.5, 14.16], [-0.68, 3.05, 14.16], [-3.27, 3.05, 14.85], [-1.62, 0.5, 14.85], [0.43, 5.32, 15.04], [-0.0, 0.0, 15.73], [0.29, 3.55, 15.73], [0.14, 1.77, 16.41], [-1.33, 4.05, 16.6], [-2.98, 6.6, 16.6], [-0.39, 6.6, 17.29], [-3.92, 4.05, 17.29], [-2.45, 1.77, 17.48], [-2.3, 3.55, 18.17], [-2.59, 0.0, 18.17], [-2.16, 5.32, 18.86], [-4.21, 0.5, 19.05], [-0.68, 3.05, 19.05], [-3.27, 3.05, 19.73], [-1.62, 0.5, 19.73], [0.43, 5.32, 19.92], [-0.0, 0.0, 20.61], [0.29, 3.55, 20.61], [0.13, 1.78, 21.36], [-1.36, 4.11, 21.45], [-3.01, 6.56, 21.58], [-0.4, 6.62, 22.25], [-3.96, 4.04, 22.26], [-2.57, 1.76, 22.42], [-2.27, 3.55, 23.02], [-2.04, 7.09, 23.14], [-2.22, 5.31, 23.85], [-4.17, 0.61, 24.27], [-0.69, 2.93, 23.83], [-3.12, 3.1, 24.8], [-1.62, 0.41, 24.85], [0.3, 5.18, 24.45], [-4.72, 7.0, 25.65], [-4.8, 3.64, 25.42], [-5.42, 1.52, 26.73], [-3.36, 6.33, 26.82], [0.21, 7.07, 28.34], [-7.04, 4.42, 6.71], [-8.54, 4.47, 7.04], [-7.64, 1.9, 7.66], [-7.46, 3.61, 8.45], [-7.2, 7.06, 8.37], [-7.28, 5.3, 9.3], [-9.47, 0.45, 9.12], [-5.74, 3.08, 9.14], [-8.46, 2.97, 9.96], [-6.79, 0.55, 9.91], [-4.72, 5.32, 10.08], [-4.6, 7.09, 10.81], [-4.89, 3.55, 10.83], [-5.05, 1.77, 11.52], [-6.54, 4.05, 11.67], [-8.14, 6.6, 11.67], [-5.56, 6.56, 12.39], [-9.12, 4.08, 12.41], [-7.63, 1.77, 12.56], [-7.48, 3.55, 13.29], [-7.77, 0.0, 13.29], [-7.34, 5.32, 13.97], [-9.39, 0.5, 14.16], [-5.86, 3.05, 14.16], [-8.45, 3.05, 14.85], [-6.8, 0.5, 14.85], [-4.75, 5.32, 15.04], [-5.18, 0.0, 15.73], [-4.89, 3.55, 15.73], [-5.04, 1.77, 16.41], [-6.51, 4.05, 16.6], [-8.16, 6.6, 16.6], [-5.57, 6.6, 17.29], [-9.1, 4.05, 17.29], [-7.63, 1.77, 17.48], [-7.48, 3.55, 18.17], [-7.77, 0.0, 18.17], [-7.34, 5.32, 18.86], [-9.39, 0.5, 19.05], [-5.86, 3.05, 19.05], [-8.45, 3.05, 19.73], [-6.8, 0.5, 19.73], [-4.75, 5.32, 19.92], [-5.18, 0.0, 20.61], [-4.89, 3.55, 20.61], [-5.07, 1.78, 21.35], [-6.51, 4.11, 21.54], [-8.14, 6.55, 21.5], [-5.51, 6.6, 22.27], [-9.12, 4.05, 22.23], [-7.61, 1.78, 22.39], [-7.48, 3.56, 23.07], [-7.16, 7.09, 23.05], [-7.36, 5.32, 23.86], [-9.38, 0.54, 23.92], [-5.83, 2.96, 24.0], [-8.31, 3.08, 24.81], [-6.9, 0.49, 24.77], [-4.78, 5.37, 24.63], [-9.71, 6.79, 25.38], [-10.06, 3.5, 25.47], [-9.0, 1.84, 27.61], [-9.5, 4.87, 26.83], [-6.22, 6.09, 26.93], [-8.61, 5.45, 48.61], [-10.06, 0.58, 49.29], [-9.18, 1.6, 47.1], [-9.87, 4.01, 47.0], [-8.87, 5.14, 44.91], [-10.14, 0.48, 44.97], [-9.17, 1.58, 42.88], [-9.87, 4.0, 42.88], [-8.88, 5.13, 40.81], [-10.16, 0.45, 40.81], [-9.17, 1.58, 38.74], [-9.87, 4.0, 38.74], [-8.88, 5.13, 36.67], [-10.16, 0.45, 36.67], [-9.17, 1.58, 34.61], [-9.87, 4.0, 34.61], [-8.81, 5.24, 32.69], [-10.25, 0.48, 32.63], [-9.11, 1.74, 30.82], [-9.86, 4.15, 30.72], [-8.94, 5.29, 28.73], [-10.18, 1.44, 28.58], [-5.34, 3.08, 48.61], [-6.22, 5.31, 49.29], [-5.34, 6.33, 47.1], [-6.61, 1.65, 47.0], [-5.61, 2.78, 44.91], [-6.3, 5.21, 44.97], [-5.33, 6.31, 42.88], [-6.61, 1.63, 42.88], [-5.62, 2.76, 40.81], [-6.32, 5.18, 40.81], [-5.33, 6.31, 38.74], [-6.61, 1.63, 38.74], [-5.62, 2.76, 36.67], [-6.32, 5.18, 36.67], [-5.33, 6.31, 34.61], [-6.61, 1.63, 34.61], [-5.61, 2.73, 32.5], [-6.28, 5.16, 32.53], [-5.34, 6.17, 30.4], [-6.62, 1.54, 30.41], [-6.87, 2.45, 28.01], [-6.42, 5.18, 28.22], [-2.08, 0.72, 48.61], [-2.95, 2.94, 49.29], [-2.08, 3.96, 47.1], [-2.77, 6.38, 47.0], [-2.35, 0.41, 44.91], [-3.04, 2.84, 44.97], [-2.07, 3.94, 42.88], [-2.77, 6.36, 42.88], [-2.36, 0.4, 40.81], [-3.06, 2.82, 40.81], [-2.07, 3.94, 38.74], [-2.77, 6.36, 38.74], [-2.36, 0.4, 36.67], [-3.06, 2.82, 36.67], [-2.07, 3.94, 34.61], [-2.77, 6.36, 34.61], [-2.45, 0.34, 32.47], [-3.06, 2.79, 32.47], [-2.01, 3.8, 30.36], [-2.81, 6.22, 30.36], [-2.9, 0.38, 28.2], [-1.7, 2.6, 28.09]], "relaxed_positions_A": [[-1.85, 4.42, 6.71], [-3.36, 4.47, 7.04], [-2.46, 1.9, 7.66], [-2.28, 3.61, 8.45], [-2.02, 7.06, 8.37], [-2.1, 5.3, 9.3], [-4.29, 0.45, 9.12], [-0.56, 3.08, 9.14], [-3.28, 2.97, 9.96], [-1.61, 0.55, 9.91], [-9.9, 5.32, 10.08], [-9.78, 7.09, 10.81], [-10.07, 3.55, 10.83], [0.13, 1.77, 11.52], [-1.36, 4.05, 11.67], [-2.95, 6.6, 11.67], [-0.38, 6.56, 12.39], [-3.94, 4.08, 12.41], [-2.45, 1.77, 12.56], [-2.3, 3.55, 13.29], [-2.59, 0.0, 13.29], [-2.16, 5.32, 13.97], [-4.21, 0.5, 14.16], [-0.68, 3.05, 14.16], [-3.27, 3.05, 14.85], [-1.62, 0.5, 14.85], [0.43, 5.32, 15.04], [0.0, 0.0, 15.73], [0.29, 3.55, 15.73], [0.14, 1.77, 16.41], [-1.33, 4.05, 16.6], [-2.98, 6.6, 16.6], [-0.39, 6.6, 17.29], [-3.92, 4.05, 17.29], [-2.45, 1.77, 17.48], [-2.3, 3.55, 18.17], [-2.59, 0.0, 18.17], [-2.16, 5.32, 18.86], [-4.21, 0.5, 19.05], [-0.68, 3.05, 19.05], [-3.27, 3.05, 19.73], [-1.62, 0.5, 19.73], [0.43, 5.32, 19.92], [0.0, 0.0, 20.61], [0.29, 3.55, 20.61], [0.13, 1.78, 21.3], [-1.34, 4.06, 21.46], [-3.0, 6.59, 21.51], [-0.43, 6.61, 22.18], [-3.93, 4.02, 22.21], [-2.5, 1.77, 22.37], [-2.27, 3.54, 23.05], [-2.06, 7.1, 23.09], [-2.21, 5.31, 23.76], [-4.16, 0.54, 24.09], [-0.72, 2.98, 23.93], [-3.21, 3.1, 24.74], [-1.65, 0.44, 24.72], [0.27, 5.22, 24.49], [-4.49, 7.07, 25.74], [-4.87, 3.67, 25.45], [-5.04, 1.68, 27.81], [-2.95, 6.52, 26.75], [0.52, 7.17, 28.35], [-7.04, 4.42, 6.71], [-8.54, 4.47, 7.04], [-7.64, 1.9, 7.66], [-7.46, 3.61, 8.45], [-7.2, 7.06, 8.37], [-7.28, 5.3, 9.3], [-9.47, 0.45, 9.12], [-5.74, 3.08, 9.14], [-8.46, 2.97, 9.96], [-6.79, 0.55, 9.91], [-4.72, 5.32, 10.08], [-4.6, 7.09, 10.81], [-4.89, 3.55, 10.83], [-5.05, 1.77, 11.52], [-6.54, 4.05, 11.67], [-8.14, 6.6, 11.67], [-5.56, 6.56, 12.39], [-9.12, 4.08, 12.41], [-7.63, 1.77, 12.56], [-7.48, 3.55, 13.29], [-7.77, 0.0, 13.29], [-7.34, 5.32, 13.97], [-9.39, 0.5, 14.16], [-5.86, 3.05, 14.16], [-8.45, 3.05, 14.85], [-6.8, 0.5, 14.85], [-4.75, 5.32, 15.04], [-5.18, 0.0, 15.73], [-4.89, 3.55, 15.73], [-5.04, 1.77, 16.41], [-6.51, 4.05, 16.6], [-8.16, 6.6, 16.6], [-5.57, 6.6, 17.29], [-9.1, 4.05, 17.29], [-7.63, 1.77, 17.48], [-7.48, 3.55, 18.17], [-7.77, 0.0, 18.17], [-7.34, 5.32, 18.86], [-9.39, 0.5, 19.05], [-5.86, 3.05, 19.05], [-8.45, 3.05, 19.73], [-6.8, 0.5, 19.73], [-4.75, 5.32, 19.92], [-5.18, 0.0, 20.61], [-4.89, 3.55, 20.61], [-5.05, 1.78, 21.3], [-6.5, 4.08, 21.49], [-8.15, 6.59, 21.49], [-5.56, 6.61, 22.19], [-9.12, 4.04, 22.2], [-7.64, 1.8, 22.33], [-7.48, 3.54, 23.04], [-7.18, 7.12, 23.07], [-7.36, 5.3, 23.76], [-9.47, 0.5, 23.84], [-5.85, 3.04, 23.95], [-8.33, 3.08, 24.74], [-6.96, 0.43, 24.68], [-4.68, 5.39, 24.78], [-9.77, 6.87, 25.35], [-9.99, 3.59, 25.54], [-8.84, 2.11, 27.98], [-9.29, 4.96, 26.79], [-5.77, 5.46, 27.19], [-8.67, 5.56, 48.91], [-10.12, 0.69, 49.59], [-9.24, 1.71, 47.39], [-9.93, 4.12, 47.29], [-8.93, 5.25, 45.21], [-10.2, 0.58, 45.26], [-9.23, 1.69, 43.18], [-9.93, 4.11, 43.17], [-8.94, 5.24, 41.11], [-10.22, 0.56, 41.11], [-9.23, 1.69, 39.04], [-9.93, 4.11, 39.04], [-8.94, 5.24, 36.97], [-10.22, 0.56, 36.97], [-9.23, 1.69, 34.9], [-9.93, 4.11, 34.9], [-8.88, 5.34, 32.95], [-10.38, 0.57, 32.98], [-9.28, 1.83, 31.15], [-9.85, 4.3, 30.9], [-8.9, 5.31, 28.78], [-10.05, 1.52, 28.79], [-5.41, 3.19, 48.91], [-6.28, 5.42, 49.59], [-5.4, 6.44, 47.39], [-6.67, 1.76, 47.29], [-5.67, 2.88, 45.21], [-6.36, 5.31, 45.26], [-5.39, 6.42, 43.18], [-6.67, 1.74, 43.17], [-5.68, 2.87, 41.11], [-6.38, 5.29, 41.11], [-5.39, 6.42, 39.04], [-6.67, 1.74, 39.04], [-5.68, 2.87, 36.97], [-6.38, 5.29, 36.97], [-5.39, 6.42, 34.9], [-6.67, 1.74, 34.9], [-5.62, 2.84, 32.85], [-6.35, 5.25, 32.84], [-5.37, 6.22, 30.71], [-6.79, 1.52, 31.02], [-6.61, 2.54, 28.75], [-6.38, 5.1, 28.59], [-2.15, 0.83, 48.91], [-3.02, 3.05, 49.59], [-2.14, 4.07, 47.39], [-2.83, 6.49, 47.29], [-2.41, 0.52, 45.21], [-3.1, 2.95, 45.26], [-2.13, 4.05, 43.18], [-2.83, 6.47, 43.17], [-2.42, 0.5, 41.11], [-3.12, 2.92, 41.11], [-2.13, 4.05, 39.04], [-2.83, 6.47, 39.04], [-2.42, 0.5, 36.97], [-3.12, 2.92, 36.97], [-2.13, 4.05, 34.9], [-2.83, 6.47, 34.9], [-2.57, 0.46, 32.72], [-3.07, 2.95, 32.71], [-1.99, 3.96, 30.53], [-2.84, 6.4, 30.55], [-3.25, 0.74, 28.39], [-1.58, 2.66, 28.33]], "largest_force_eV_per_A": 0.063}, "notes_on_the_results": {"warnings": ["Alone, the slab of TeO₃ has states deep in its gap, as a face that isn't fully reconstructed does. Its bare levels, the dipole and the work may therefore be far from a real surface's, and so may the line-up where the crystals hardly bond.", "The joined cell has rearranged, moving an atom of O in TeO₃ by 2.3 Å and an atom of P in InP by 1.6 Å, and another search could end elsewhere.", "The crystals have begun to react or mix, and the values include that. These atoms have lost at least half of their shortest bonds to their own crystal, and are bonded to the other: 1 O of TeO₃ (from Te to In), 3 O of TeO₃ (from Te to P) and 1 P of InP (from In to O)."]}, "run_times": ["structure search with the learned potential PET-MAD and D3 (194 atoms): 855 s on 16 vCPUs (AMD EPYC).", "r²SCAN+rVV10 potentials and edges of a bulk crystal in our DFT code, 2 runs (2 to 8 atoms): 7 to 13 s each on 16 vCPUs (Intel Xeon).", "HSE06 band edges of a bulk crystal in our DFT code, 2 runs (2 to 8 atoms): 11 to 19 s each on 16 vCPUs (AMD EPYC, Intel Xeon).", "r²SCAN+rVV10 relaxation of a slab in our DFT code, 5 runs (66 to 194 atoms): 41 to 1,048 s each on 16 vCPUs (AMD EPYC).", "r²SCAN+rVV10 single point of a slab in our DFT code, 5 runs (66 to 194 atoms): 47 to 299 s each on 16 vCPUs (AMD EPYC, Intel Xeon)."]}